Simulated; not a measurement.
{"formula": "Sr3Pd3Zn", "space_group": "Cmcm", "property": "Bader charges", "method": {"name": "r²SCAN, with Bader's analysis of the density", "program": "our DFT code", "known_error": "In our tests on over 100 crystals, our DFT code's and VASP's mean charges of an element differed by 0.01 e in the median, and by about 0.3 e at most, in perchlorates, where our DFT code's match a calculation with all the electrons."}, "notes": ["Sites are numbered by element in the order of the structure's list, and are given only where an element's atoms differ by 0.05 e or more.", "A Bader charge is not an oxidation state: in a salt it's usually smaller, and in an alloy it also counts how the atoms share the space.", "Our own script averages the atoms' charges, and gives any maximum of the density on a bond between two like atoms of a non-metal or metalloid to those atoms.", "Electrons between the atoms, as in an electride, count as an atom's unless the density has a maximum there."], "caution": "The crystal's structure or ground state is in some doubt; see the notes after the results.", "structure": {"cell": {"a": 4.373, "b": 11.117, "c": 14.421}, "sites": [["Sr", "4c", 0, 0.0061, 0.25], ["Sr", "8f", 0, 0.2848, 0.1045], ["Pd", "4c", 0, 0.7028, 0.25], ["Pd", "8f", 0, 0.4289, 0.5824], ["Zn", "4a", 0, 0, 0]], "relaxed_in": "r²SCAN", "starting_structure": "a guess, made by putting other elements into another crystal's structure, and relaxing or resizing it with learned potentials"}, "values": {"mean_charges_e": {"Sr": 1.28, "Pd": -1.24, "Zn": -0.13}, "charges_of_unlike_sites_e": {"Pd1": -1.45, "Pd2": -1.13}, "mean_basin_volumes_Å3": {"Sr": 20.9, "Pd": 30.3, "Zn": 21.8}}, "ground_state": {"method": "r²SCAN", "program": "our DFT code", "energy_above_hull_meV_per_atom": 0, "magnetic_order": "none"}, "notes_on_the_results": {"notes": ["The remaining notes are on the crystal's structure and ground state.", "Learned potentials relaxed some other structures of this formula and put them higher, and DFT didn't calculate them, so one may still be lower."]}, "run_times": {"this_property": ["Our DFT code, r²SCAN single point with Bader charges (14 atoms, 288 k-points): 18 s on 16 vCPUs (AMD EPYC)."]}}